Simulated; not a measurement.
{"step": "AlH2F* → AlH2* + F*", "face": "W(110)", "method": "r²SCAN+rVV10 single points in two plane-wave PAW programs, our DFT code and VASP 6.6.1 (at 600 eV, mostly on its GW or hard potentials, with real-space projectors and from a rough start in RPBE), on a saddle and the minima on its two sides, as rev-vdW-DF2 made them from a learned potential's path. They share the slab of 64 atoms, the k-mesh and the smearing. Both values are without spin, so that they can be compared. rev-vdW-DF2 found no moment at the saddle, though r²SCAN may have a lower, magnetic state. The minima needn't be the lowest states of the reactants and products, and a star marks what is adsorbed. This tests the programs, and says nothing of the functional's own error.", "bonded": {"before": "Al to 3 W; F to 1 W; H to 1 W", "top": "Al to 4 W; F to 1 W; H to 1 W", "after": "Al to 4 W; F to 2 W; H to 1 W"}, "top_above_the_minimum_before_it_eV": {"our DFT code": 0.417, "VASP": 0.425, "difference": "0.008 eV, 1.9% of their mean size"}, "top_above_the_minimum_after_it_eV": {"our DFT code": 0.271, "VASP": 0.273, "difference": "0.002 eV, 0.7% of their mean size"}, "run_times": ["r²SCAN+rVV10 single point on a slab in our DFT code, with a search for lower electronic states, 3 runs (68 atoms): 199 to 482 s each on 16 vCPUs (AMD EPYC, Intel Xeon)."]}